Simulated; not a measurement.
{"series": "Adsorption of B2H6 on layered materials", "what_changes": "the material", "about": "These values are gathered from the members' own records, and the series may have further members that aren't given here. A pair of members is compared in the methods that have both. The methods disagree on it if two put it in opposite orders, each by more than any stated margin, and it's otherwise too close to tell if one is within that margin. Signs are counted likewise. A percentage is null where the mean size is within the margin. Agreement between methods doesn't show that they're right.", "quantities": [{"quantity": "adsorption energy, in eV", "methods_and_checks": ["Plane-wave PAW DFT, with one adsorbate in a periodic slab's cell. A learned potential proposed the poses, r²SCAN+rVV10 relaxed the best, and the other functionals took its lowest structure, which they relaxed again on metals and left as it was elsewhere, so another form may be lower in them. Each value is for the lowest structure found in which the adsorbate stays whole, counted from the clean slab and the free adsorbate, and is negative for binding. A member that reacted in every start, or in effect in its lowest structure, is missing. Reactions weren't searched for and no barrier was calculated, so a member with no remark on a lower product may be only metastable too. Members can also differ in their cell, as each one's coverage shows, and unlike surfaces in their slab's thickness and in how fully they're ended."], "members": [{"member": "a free sheet of graphene", "note": "0.8 per nm²; no bond to the surface; its class is unchecked against measurements", "r²SCAN+rVV10": -0.24, "rev-vdW-DF2": -0.25, "RPBE-D3": -0.25}, {"member": "a free monolayer of h-BN", "note": "0.7 per nm²; no bond to the surface; its class is unchecked against measurements", "r²SCAN+rVV10": -0.23, "rev-vdW-DF2": -0.23, "RPBE-D3": -0.23, "HSE06-D3": -0.25, "ωB97M-V": -0.26}, {"member": "a free monolayer of MoS₂", "note": "0.7 per nm²; no bond to the surface; its class is unchecked against measurements", "r²SCAN+rVV10": -0.21, "rev-vdW-DF2": -0.23, "RPBE-D3": -0.26, "HSE06-D3": -0.32, "ωB97M-V": -0.27}, {"member": "a free monolayer of WS₂", "note": "0.7 per nm²; no bond to the surface; its class is unchecked against measurements", "r²SCAN+rVV10": -0.21, "rev-vdW-DF2": -0.22, "RPBE-D3": -0.27, "HSE06-D3": -0.33, "ωB97M-V": -0.27}, {"member": "a free monolayer of WSe₂", "note": "0.7 per nm²; no bond to the surface; its class is unchecked against measurements", "r²SCAN+rVV10": -0.22, "rev-vdW-DF2": -0.22, "RPBE-D3": -0.28, "HSE06-D3": -0.35, "ωB97M-V": -0.27}], "agreement": {"margin": 0.05, "all methods": {"on_each_member's_sign": {"agree": 5, "disagree": 0}, "on_each_pair's_order": {"agree": 0, "disagree": 0, "too_close_to_tell": 10}}, "rev-vdW-DF2 against r²SCAN+rVV10": {"on_each_member's_sign": {"agree": 5, "disagree": 0}, "on_each_pair's_order": {"agree": 0, "disagree": 0, "too_close_to_tell": 10}, "mean_difference": -0.008, "mean_absolute_difference_as_percent_of_the_mean_size": 3.6, "mean_absolute_difference_in_changes_between_members_as_percent_of_their_mean_size": null}, "RPBE-D3 against r²SCAN+rVV10": {"on_each_member's_sign": {"agree": 5, "disagree": 0}, "on_each_pair's_order": {"agree": 0, "disagree": 0, "too_close_to_tell": 10}, "mean_difference": -0.036, "mean_absolute_difference_as_percent_of_the_mean_size": 16.2, "mean_absolute_difference_in_changes_between_members_as_percent_of_their_mean_size": null}, "HSE06-D3 against r²SCAN+rVV10": {"on_each_member's_sign": {"agree": 4, "disagree": 0}, "on_each_pair's_order": {"agree": 0, "disagree": 0, "too_close_to_tell": 6}, "mean_difference": -0.095, "mean_absolute_difference_as_percent_of_the_mean_size": 43.7, "mean_absolute_difference_in_changes_between_members_as_percent_of_their_mean_size": null}, "ωB97M-V against r²SCAN+rVV10": {"on_each_member's_sign": {"agree": 4, "disagree": 0}, "on_each_pair's_order": {"agree": 0, "disagree": 0, "too_close_to_tell": 6}, "mean_difference": -0.05, "mean_absolute_difference_as_percent_of_the_mean_size": 23.0, "mean_absolute_difference_in_changes_between_members_as_percent_of_their_mean_size": null}}}]}